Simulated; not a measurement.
{"property": "binding of a point defect to a dislocation", "host": "Rh", "host_structure": "fcc", "dislocation": "1/2⟨110⟩ 60° dislocation", "burgers_vector": "1/2⟨110⟩, 2.67 Å long", "line": "⟨110⟩", "glide_plane": "{111}", "defect": "Ar in place of Rh", "series": ["Substitutes for Rh, and its vacancy, at the 1/2⟨110⟩ 60° dislocation in Rh, by defect", "Ar in place of Rh at the dislocations of Rh, by dislocation", "Substitutional Ar at the 1/2⟨110⟩ 60° dislocation in fcc elements, by host"], "definition": "The defect's energy in the perfect crystal less that at its best place found at the core, each over the same cell without it, so that a positive value means attraction. The defect is defined by the atoms added and removed, and may take any shape.", "cell": "A periodic cell of 630 atoms, 8.0 Å long along the line, has two straight dislocations of opposite sign. Each lies 24 Å from the nearest other, and the cell was strained to cancel its mean normal stresses across the line, which leaves shear stresses of up to 1.8 GPa. Like dislocations repeat every 41 Å on a glide plane, which makes a split or spread core narrower than a lone one. One dislocation takes the defect.", "method": "Plane-wave PAW DFT in our DFT code, at 0 K, with no vibrations or spin–orbit coupling. Every run has a cutoff of 330 eV (the middle of its fade, and below the program's default for many elements), with our DFT code's larger frozen core for Rh, and Gaussian smearing of 0.25 eV. PBEsol relaxed the structures, at its own lattice. The values in r²SCAN and RPBE are single points on those, scaled to each one's own volume. Each supercell's energy follows our DFT code's search for lower electronic states, magnetic ones included. The reference is a perfect supercell of 243 atoms with the same length along the line. Forces are under 0.02 eV/Å, with the atoms over 11 Å across the line from the defect held, on a 1×1×2 k-mesh that is shifted by a quarter step. Half-shifted meshes of 2×3×8 and 3×3×8 in the two cells, run from the same moments with no new search, change PBEsol's binding by -0.08 eV, which is added to each method's value. They also decide between places within 0.08 eV.", "search": "At the core the learned potential PET-MAD made 42 relaxations, from unlike sites and from random leaps. DFT relaxed 5 structures: the lowest of those and some sites picked for their strain or bonding. The perfect crystal was searched likewise, with 1 in DFT.", "known_errors": "This kind of calculation narrowly missed its check against measurements. r²SCAN gave 9 of 13 bindings within a factor of 1.5 (median error 18%), while H in Al, N in Fe, O in Ta and Ag in Al were 36 to 70% too weak. Differences between like cases had 13 of 16 signs right, but a median error of 53%, where 50% was allowed. That covers only the hosts Al, Fe, Ni, Cu, Ag, Ta and W. In a test with embedded-atom potentials, this cell bound a vacancy 15% more strongly in Al and 26% more strongly in Cu than a cell over twice as wide. In 5 DFT repeats, a line at least half as long again changed the binding by 0.015 eV (3%) on average. In 11 random cases, a search twice as wide and from another seed changed none by over 0.03 eV (3%). On nine bindings in Al, Cu, Mo and W, eight of them in smaller cells, r²SCAN in VASP differed by 0.012 eV (2%) on average, and by at most 0.035 eV (9%). On 27 in Al, Nb and Ta it differed by 0.029 eV (4%) on average, and most for Fe, whose moments differed too: by 0.12 eV (14%) in Ta, and by 0.23 eV in Nb, where our DFT code found no binding. In 58 tests of r²SCAN, PBEsol and RPBE on small cells, these settings gave forces within 0.5% of those at 600 eV with the default cores.", "doubts": ["Some of these results are doubtful; see the notes after them."], "binding_energy_eV": {"PBEsol": 1.33, "r²SCAN": 1.45, "RPBE": 1.32}, "agreement": "All find attraction. They span 0.13 eV, or 10% of their mean size.", "by_place": {"about": "PBEsol's binding at each unlike place that it relaxed, on the relaxations' mesh, plus the finer meshes' change of the best place's binding. So the other rows can be 0.1 eV off.", "columns": ["x from the core's middle (Å)", "y", "the clean site's volume (% over the crystal's)", "nearest atoms", "binding (eV)"], "rows": [[-2.8, 1.4, 7.3, "13 Rh at 2.61–3.24 Å", 1.33], [-5.1, 1.4, 7.0, "13 Rh at 2.69–3.21 Å", 1.2], [6.0, -0.6, -0.8, "11 Rh at 2.52–2.90 Å", 0.47], [3.1, -11.9, -0.2, "12 Rh at 2.72–2.79 Å", 0.01, "between the dislocations"], [-4.4, -3.1, -3.2, "12 Rh at 2.63–2.83 Å", -0.17]]}, "structures_in_PBEsol": {"about": "Of the main states. Atoms are given in Å from the guest, with z along the line, and at the core y normal to {111}. The crystal's nearest neighbours are 2.67 Å apart. A Löwdin charge depends on its basis, and suits only a comparison of the two places.", "clean_core": {"atoms_unlike_the_crystal's_by_common_neighbour_analysis_in_2.67_ang_of_line": {"hcp": 7, "other": 3}}, "at_the_core": {"ang_from_the_core's_middle": 3.1, "side": "away from the extra half-plane (stretched)", "clean_site's_Voronoi_volume_percent_over_the_crystal's": 7.3, "nearest_atoms": "13 Rh at 2.61–3.24 Å", "ang_off_its_site": 0.13, "host_atoms_that_moved_over_0.3_bonds": 0, "Lowdin_charge_e": 0.29, "moment_added_to_the_cell_muB": 0.0, "atoms": ["Ar 0.00 0.00 0.00", "Rh -0.86 2.12 -1.27", "Rh -0.10 -2.41 1.21", "Rh 0.09 -0.10 2.73", "Rh -0.87 2.13 1.50", "Rh 0.12 -0.15 -2.74", "Rh 1.80 2.09 0.15", "Rh -0.11 -2.44 -1.48", "Rh -2.68 -0.05 1.35", "Rh -2.68 -0.06 -1.37", "Rh 2.72 -0.10 -1.34", "Rh 2.73 -0.09 1.37", "Rh 2.10 -2.32 -0.15", "Rh -2.29 -2.29 -0.10", "Rh 1.66 2.01 -2.52", "Rh 1.66 2.02 2.79", "Rh -3.22 2.16 0.06", "Rh 2.07 -2.29 2.52"]}, "in_the_perfect_crystal": {"nearest_atoms": "12 Rh at 2.72–2.75 Å", "ang_off_its_site": 0.0, "host_atoms_that_moved_over_0.3_bonds": 0, "Lowdin_charge_e": 0.33, "moment_added_to_the_cell_muB": 0.0, "atoms": ["Ar 0.00 0.00 0.00", "Rh 0.00 0.00 2.72", "Rh 0.00 0.00 -2.73", "Rh 1.59 2.24 0.00", "Rh -1.59 -2.25 0.00", "Rh -0.80 2.25 1.37", "Rh 2.39 0.00 1.37", "Rh 0.80 -2.25 1.37", "Rh -0.80 2.25 -1.37", "Rh -2.39 0.00 1.37", "Rh -2.39 0.00 -1.37", "Rh 0.80 -2.25 -1.37", "Rh 2.39 0.00 -1.37", "Rh 1.54 2.18 2.66", "Rh -1.54 -2.18 2.66", "Rh 1.54 2.18 -2.66", "Rh -1.54 -2.18 -2.66", "Rh -3.08 2.17 0.00", "Rh 3.08 -2.18 0.00"]}}, "notes_on_the_results": {"doubts": ["The defect's moment at the core is 2.2 μB in r²SCAN, but its structure was relaxed with 0.0."]}, "run_times": ["PBEsol relaxation of the host alone in the dipole's cell, with a search for lower electronic states, in our DFT code (630 atoms): 153 s on one H200.", "a search of a defect's sites and shapes, with the learned potential PET-MAD, 2 runs (243 to 630 atoms): 114 to 234 s each on 16 vCPUs (AMD EPYC).", "PBEsol relaxation of the defect in the dipole's cell, with a search for lower electronic states, in our DFT code, 5 runs (630 atoms): 132 to 146 s each on one H200.", "PBEsol single point of the host alone in the dipole's cell, on a finer mesh, in our DFT code (630 atoms): 138 s on one H200.", "PBEsol single point of the defect in the dipole's cell, on a finer mesh, in our DFT code (630 atoms): 141 s on one H200.", "r²SCAN single point of the defect in the dipole's cell, with a search for lower electronic states, in our DFT code (630 atoms): 319 s on one H200.", "r²SCAN single point of the host alone in the dipole's cell, with a search for lower electronic states, in our DFT code (630 atoms): 235 s on one H200.", "RPBE single point of the defect in the dipole's cell, with a search for lower electronic states, in our DFT code (630 atoms): 159 s on one H200.", "RPBE single point of the host alone in the dipole's cell, with a search for lower electronic states, in our DFT code (630 atoms): 135 s on one H200.", "PBEsol relaxation of the host alone in the perfect supercell, with a search for lower electronic states, in our DFT code (243 atoms): 627 s on 16 vCPUs (AMD EPYC).", "PBEsol relaxation of the defect in the perfect supercell, with a search for lower electronic states, in our DFT code (243 atoms): 1,062 s on 16 vCPUs (AMD EPYC).", "PBEsol single point of the host alone in the perfect supercell, on a finer mesh, in our DFT code (243 atoms): 26 s on one H100.", "PBEsol single point of the defect in the perfect supercell, on a finer mesh, in our DFT code (243 atoms): 25 s on one H200.", "r²SCAN single point of the defect in the perfect supercell, with a search for lower electronic states, in our DFT code (243 atoms): 1,679 s on 16 vCPUs (AMD EPYC).", "r²SCAN single point of the host alone in the perfect supercell, with a search for lower electronic states, in our DFT code (243 atoms): 1,103 s on 16 vCPUs (AMD EPYC).", "RPBE single point of the defect in the perfect supercell, with a search for lower electronic states, in our DFT code (243 atoms): 931 s on 16 vCPUs (AMD EPYC).", "RPBE single point of the host alone in the perfect supercell, with a search for lower electronic states, in our DFT code (243 atoms): 514 s on 16 vCPUs (AMD EPYC)."]}